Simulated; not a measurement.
{"formula": "HfCrAs2", "space_group": "P-3m1", "property": "magnetic ground state among collinear orders", "method": {"name": "r²SCAN", "program": "dft", "known_error": "On metals of V to Ni other than oxides and halides in our tests, it told rightly whether a magnet has a net moment or is an antiferromagnet in 82 of 96, made strong magnets' net moments 14% too large on average, and gave moments to 13 of 22 that have no magnetic order. Its competing phases and elements may have used any of our builds. Put on one zero, their energies agreed within 0.13 meV per atom in nine of ten, but about one magnetic run in fifty ended in another state."}, "notes": ["The moments are spins alone, and a site's is that within a sphere whose radius is about 0.4 of its atom's shortest bond.", "The values with spin–orbit coupling rest on a further run, with no atom moved and the spins started along c. All the others leave it out.", "Plain r²SCAN's moments in the antiferromagnetic metals that we tested were about right where the measured ones are large, but 1 to 2 μB too high where those are about 2 μB or less. Plain r²SCAN also gives moments, small or large, to many metals that have no magnetic order."], "caution": "Some of these results are doubtful; see the notes after them.", "values": {"magnetic_order": "antiferromagnetic", "kind_of_order_is_decided_in_this_method": true, "net_moment_μB_per_formula_unit": 0.0, "site_moments_μB": {"Cr": [3.03, -3.03], "As": [0.07, -0.07]}, "with_spin_orbit": {"sizes_of_spin_moments_μB": {"Cr": 3.05}}, "without_it_on_the_same_k_points": {"sizes_of_spin_moments_μB": {"Cr": 3.04}}, "list_of_orders": [{"order": "the ground state's order (spins opposed in none of the Cr–Cr pairs at 3.72 Å, all at 6.19 Å and none at 6.44 Å)", "energy_meV_per_magnetic_atom": -21}, {"order": "parallel spins", "energy_meV_per_magnetic_atom": 0}, {"order": "spins opposed in 2/3 of the Cr–Cr pairs at 3.72 Å, none at 6.19 Å and 2/3 at 6.44 Å", "energy_meV_per_magnetic_atom": 53}, {"order": "spins opposed in 2/3 of the Cr–Cr pairs at 3.72 Å, all at 6.19 Å and 1/3 at 6.44 Å", "energy_meV_per_magnetic_atom": 55}]}, "structure": {"cell": {"a": 3.708, "c": 6.211}, "sites": [["Hf", "1a", 0, 0, 0], ["Cr", "1b", 0, 0, 0.5], ["As", "2d", "1/3", "2/3", 0.2709]], "relaxed_in": "r²SCAN", "starting_structure": "a guess, made by putting other elements into another crystal's structure, and relaxing or resizing it with learned potentials"}, "ground_state": {"method": "r²SCAN", "program": "dft", "energy_above_hull_meV_per_atom": 0}, "notes_on_the_results": {"notes": ["By their coarse meshes of k-points, the list's energies can be several meV off.", "Spins are parallel out to 3.71 Å, and opposed in all of the Cr–Cr pairs at 6.21 Å and in none at 6.42 Å. The spins form alternating (001) layers, 6.2 Å apart.", "This is the lowest state found from six collinear starts. The list's distances and energies, per Cr, are from rougher runs with fewer k-points, on the structure relaxed from parallel spins. With the two compared states relaxed and with the full k-points, this state lies 16.8 meV per Cr below parallel spins. The list leaves out further states, from +61 up."]}}